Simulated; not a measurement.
{"material": "Fm-3m Pt(100) on F-43m ErNiSb(100)", "family": "metals on semiconductors and insulators", "design": {"substrate": "ErNiSb", "film": "Pt", "fit": 1}, "method": "One abrupt interface between two stoichiometric slabs in vacuum, at 0 K, with the film strained to the substrate. Indices are on the axes of each space group's standard setting. Each crystal was relaxed beforehand in r²SCAN+rVV10 in VASP. The learned potential PET-MAD ranked its faces and endings, and with D3 chose the arrangement, and but for magnetic metals and some other magnets set the film's thinning and inner displacements and each slab's far face, which DFT holds as they are. r²SCAN+rVV10 in our DFT code (PAW, 480 eV, dipole correction) relaxed up to 6 Å on each side of the interface, and the same atoms of each slab alone, for up to three pairs of endings. The values are those of the pair with the highest work of separation less the cost of its two cuts, which is the potential's less what the bare slabs gain in DFT. Band edges are those of the unstrained bulk crystals in HSE06, plus any spin–orbit shift from r²SCAN in VASP, lined up by the atoms' potentials in each slab's middle, and followed to the interface along any field there.", "check_against_measurements": {"summary": "The barriers were compared with published measurements on 249 pairs, whatever face was measured and with a pair's two barriers related by its measured gap, and were 0.45 eV off for electrons and 0.53 for holes (root mean square), with the largest misses on wide gaps. Their differences between two substrates under one metal beat predicting none, though for electrons only narrowly without the gaps of over 5 eV, but those between two metals on one substrate didn't: they were 0.44 eV off against 0.38, though 70% of those measured at 0.2 eV or more had the right sign. The works were compared with those of 62 pairs, mostly from liquid drops on ceramics or glass and then raised by 28% (the median by which the solid metals' calculated surface energies exceed their liquids' measured surface tensions), and were 0.76 J/m² too high on average, most of all on nitrides, SiC and diamond, and their differences were worse than predicting none (1.04 against 0.54 J/m²). The dipole is unchecked. Where two metals' barriers were calculated to differ by 0.65 eV or more, the measured difference was typically a third of that, so a ranking of metals is the calculation's, and may not hold in real contacts. The 25 electron barriers that were calculated at 0.6 eV or less, with 1.5 eV or more for holes, were 0.5 eV too low on average. About a fifth of the library was added after this comparison: most of its magnets, ordered alloys and semimetals, every crystal of over 24 atoms, and those with Pr, Nd or a noble gas. Eleven electron barriers with those metals, seven of them Cr's, were then 0.77 eV off, or 0.43 without Cr on BN, which was 2.2 eV too low. Three more were stopped unfinished.", "properties": {"electron barrier": {"bar": "missed, with an error in a change of substrate of 0.63 eV, against a bar of 0.40 and 1.31 for predicting no change", "least_change_taken_as_resolved": "0.65 eV"}, "hole barrier": {"bar": "missed, with an error in a change of substrate of 0.80 eV, against a bar of 0.40 and 1.71 for predicting no change", "least_change_taken_as_resolved": "0.8 eV"}}, "failed": {"a barrier's change between two metals on one substrate": "an error of 0.44 eV, against a bar of 0.40 and 0.38 for predicting no change", "work of separation": "an error in a change of 1.04 J/m², against a bar of 0.45 and 0.54 for predicting no change"}}, "known_limit": "Against measurements of liquid metals on crystals with a gap, this method's works of separation did worse than predicting no change. They are those of ideal, clean faces, and can be many times the measured ones, above all on diamond, SiC and nitrides. Where our DFT code holds a lanthanide's 4f shell in the core, it uses pslibrary's PAW files with an added f projector. That projector was set by agreement with VASP, so a repeat in VASP isn't wholly independent.", "warnings": ["The 4f electrons of Er are held in the core, as for a trivalent atom, by pslibrary's PAW files with an added f projector that was set by agreement with VASP.", "Nothing tests how far the two crystals would react in time, or whether this interface could be grown. Other faces, endings or oxygen contents can give very different values."], "caution": "Some of these results are doubtful; see the notes after them.", "substrate": {"formula": "ErNiSb", "space_group": "F-43m", "lattice_lengths_A": [6.252, 6.252, 6.252], "face": "(100)", "cells_in_the_ending": 2, "outer_planes_before_relaxing": "Ni, Er₂Sb₂ at 1.6 Å", "on_the_relaxed_bare_face": "each element's outermost atom lies at a depth of 0.0 Å for Ni, 1.1 Å for Sb and 1.2 Å for Er", "hse06_gap_eV": 0.4, "r2scan_rvv10_gap_without_spin_orbit_coupling_eV": 0.38, "spin_orbit_coupling_included": true, "bare_ionisation_energy_eV": 3.84, "bare_electron_affinity_eV": 3.44}, "film": {"formula": "Pt", "space_group": "Fm-3m", "lattice_lengths_A": [3.935, 3.935, 3.935], "face": "(100)", "cells_in_the_ending": 1, "outer_planes_before_relaxing": "Pt, Pt at 2.0 Å", "note": "The lattice lengths are the unstrained crystal's, and the bare levels the strained film's.", "bare_work_function_eV": 5.82}, "fit": "5 cells of Pt(100) on 2 of ErNiSb(100), with [031] along [001], in 39.1 Å² and 78 atoms; the film is strained by +0.5% and +0.5% in the plane and −0.7% along its normal", "values": {"electron_barrier_eV": 0.21, "hole_barrier_eV": 0.19, "work_of_separation_J_per_m2": 3.86, "shortest_distance_across_A": 2.45, "interface_dipole_eV": 2.18}, "standard_errors": {}, "definitions": {"electron_barrier_eV": "The substrate's conduction edge less the Fermi level.", "hole_barrier_eV": "The Fermi level less the substrate's valence edge.", "work_of_separation_J_per_m2": "The energy to part the interface into two relaxed slabs, with the film still strained.", "shortest_distance_across_A": "The shortest distance between an atom of the substrate and one of the film.", "interface_dipole_eV": "How far joining raises the film's levels against the substrate's, from where a common vacuum level puts them."}, "search": ["the learned potential PET-MAD, with D3's dispersion, relaxed 32 placings, and has a work of separation of 3.66 J/m² for this one", "ErNiSb(100) is made neutral by a partly filled outer plane, and ends, before relaxing and in 2 cells of its face, in Ni, Er₂Sb₂ at 1.6 Å", "the potential has no spin, and was given Y in place of Er"], "other_endings": [], "bonding": "shortest distance across 2.45 Å (Pt–Ni, the film's atom first); contacts within 1.17 times their covalent radii and 0.7 Å of both atoms' shortest: Pt–Ni 10.2 per nm² at 2.45–2.55 Å, Pt–Er 10.2 per nm² at 2.73–2.87 Å, Pt–Sb 5.1 per nm² at 2.78–2.79 Å", "structure": {"cell_A": [[4.421, 4.421, 0.0], [-4.421, 4.421, 0.0], [0.0, 0.0, 50.4]], "symbols": "Ni Er Sb Er Sb Ni Ni Er Sb Er Sb Ni Ni Er Sb Er Sb Ni Ni Er Sb Er Sb Ni Ni Er Sb Er Sb Ni Ni Er Sb Er Sb Ni Ni Er Sb Er Sb Ni Ni Er Sb Er Sb Ni Pt Pt Pt Pt Pt Pt Pt Pt Pt Pt Pt Pt Pt Pt Pt Pt Pt Pt Pt Pt Pt Pt Pt Pt Pt Pt Pt Pt Pt Pt", "substrate_atoms": 48, "positions_from_the_learned_potential_A": [[0.0, 6.63, 7.43], [2.12, 2.21, 8.64], [-0.0, 4.43, 8.61], [-2.13, 2.21, 8.64], [-0.0, 8.83, 8.61], [-2.21, 4.42, 10.22], [2.21, 4.42, 10.23], [-0.0, 8.84, 11.8], [-2.2, 2.21, 11.79], [-0.0, 4.43, 11.8], [2.2, 2.21, 11.79], [-0.0, 6.63, 13.38], [0.0, 2.21, 13.38], [-2.21, 6.63, 14.94], [-0.0, 4.42, 14.94], [2.21, 6.63, 14.94], [0.0, 0.0, 14.94], [-2.21, 4.42, 16.51], [2.21, 4.42, 16.51], [-4.42, 4.42, 18.07], [2.21, 6.63, 18.07], [0.0, 4.42, 18.07], [-2.21, 6.63, 18.07], [-0.0, 6.63, 19.63], [0.0, 2.21, 19.63], [-2.21, 6.63, 21.19], [0.0, 4.42, 21.19], [-2.21, 2.21, 21.19], [-4.42, 4.42, 21.19], [-2.21, 4.42, 22.76], [2.21, 4.42, 22.76], [-4.42, 4.42, 24.32], [-2.21, 2.21, 24.32], [0.0, 4.42, 24.32], [-2.21, 6.63, 24.32], [0.0, 6.63, 25.88], [0.0, 2.21, 25.88], [-2.21, 6.63, 27.44], [-0.0, 4.43, 27.53], [-2.21, 2.21, 27.43], [-0.0, 8.83, 27.53], [-2.21, 4.42, 29.08], [2.21, 4.42, 29.03], [-0.06, 8.56, 30.88], [-2.03, 2.21, 30.49], [0.07, 4.7, 30.89], [2.02, 2.21, 30.5], [-0.01, 2.21, 31.88], [-0.03, 2.22, 42.97], [-0.92, 3.98, 41.07], [-0.03, 2.21, 39.13], [-0.92, 3.98, 37.17], [-0.04, 2.22, 35.21], [-0.96, 4.03, 33.38], [-1.8, 5.75, 42.97], [1.74, 3.1, 41.07], [-1.8, 5.75, 39.13], [1.74, 3.1, 37.18], [-1.75, 5.8, 35.25], [1.86, 3.12, 33.16], [3.5, 3.98, 42.97], [2.62, 5.75, 41.07], [3.5, 3.98, 39.13], [2.61, 5.75, 37.18], [3.47, 4.02, 35.2], [2.49, 5.76, 33.14], [-2.68, 3.1, 42.97], [-3.57, 4.87, 41.07], [-2.69, 3.1, 39.13], [-3.57, 4.88, 37.17], [-2.74, 3.06, 35.25], [-3.52, 4.82, 33.39], [0.85, 4.87, 42.97], [-0.03, 6.64, 41.07], [0.85, 4.87, 39.13], [-0.04, 6.64, 37.19], [0.88, 4.84, 35.19], [-0.04, 6.64, 33.12]], "relaxed_positions_A": [[0.0, 6.63, 7.43], [2.12, 2.21, 8.64], [-0.0, 4.43, 8.61], [-2.13, 2.21, 8.64], [-0.0, 8.83, 8.61], [-2.21, 4.42, 10.22], [2.21, 4.42, 10.23], [-0.0, 8.84, 11.8], [-2.2, 2.21, 11.79], [-0.0, 4.43, 11.8], [2.2, 2.21, 11.79], [0.0, 6.63, 13.38], [0.0, 2.21, 13.38], [-2.21, 6.63, 14.94], [0.0, 4.42, 14.94], [2.21, 6.63, 14.94], [0.0, 0.0, 14.94], [-2.21, 4.42, 16.51], [2.21, 4.42, 16.51], [-4.42, 4.42, 18.07], [2.21, 6.63, 18.07], [0.0, 4.42, 18.07], [-2.21, 6.63, 18.07], [0.0, 6.63, 19.63], [0.0, 2.21, 19.63], [-2.21, 6.63, 21.19], [0.0, 4.42, 21.19], [-2.21, 2.21, 21.19], [-4.42, 4.42, 21.19], [-2.21, 4.42, 22.76], [2.21, 4.42, 22.76], [-4.42, 4.42, 24.32], [-2.21, 2.21, 24.32], [0.0, 4.42, 24.32], [-2.21, 6.63, 24.32], [0.0, 6.63, 25.88], [0.0, 2.21, 25.88], [-2.2, 6.63, 27.42], [0.0, 4.42, 27.5], [-2.22, 2.22, 27.42], [0.0, 8.84, 27.49], [-2.21, 4.43, 29.05], [2.21, 4.42, 28.98], [-0.08, 8.6, 30.8], [-2.03, 2.23, 30.45], [0.1, 4.66, 30.82], [2.03, 2.2, 30.48], [-0.01, 2.21, 31.79], [-0.03, 2.22, 42.86], [-0.92, 3.98, 40.96], [-0.04, 2.22, 39.01], [-0.91, 3.98, 37.07], [-0.04, 2.22, 35.12], [-0.96, 4.05, 33.28], [-1.8, 5.75, 42.86], [1.73, 3.1, 40.96], [-1.8, 5.75, 39.01], [1.74, 3.1, 37.08], [-1.76, 5.79, 35.16], [1.84, 3.13, 33.1], [3.5, 3.99, 42.86], [2.62, 5.75, 40.96], [3.5, 3.98, 39.01], [2.61, 5.75, 37.08], [3.48, 3.98, 35.12], [2.51, 5.74, 33.07], [-2.69, 3.1, 42.86], [-3.57, 4.87, 40.96], [-2.69, 3.1, 39.01], [-3.58, 4.88, 37.07], [-2.73, 3.06, 35.16], [-3.54, 4.79, 33.29], [0.85, 4.87, 42.86], [-0.03, 6.64, 40.96], [0.85, 4.87, 39.01], [-0.04, 6.64, 37.1], [0.87, 4.88, 35.11], [-0.05, 6.64, 32.9]], "largest_force_eV_per_A": 0.042}, "notes_on_the_results": {"warnings": ["The slab of ErNiSb carries a field, by which its levels are put 0.16 eV higher at the interface than in its middle. The values are less sure for that.", "Alone, the slab of ErNiSb has states deep in its gap, as a face that isn't fully reconstructed does. Its bare levels, the dipole and the work may therefore be far from a real surface's, and so may the line-up where the crystals hardly bond."]}, "run_times": ["structure search with the learned potential PET-MAD and D3 (78 atoms): 151 s on 16 vCPUs (AMD EPYC).", "r²SCAN+rVV10 potentials and edges of a bulk crystal in our DFT code (3 atoms): 5 s on 16 vCPUs (AMD EPYC).", "HSE06 band edges of a bulk crystal in our DFT code (3 atoms): 26 s on 16 vCPUs (AMD EPYC).", "r²SCAN+rVV10 relaxation of a slab in our DFT code, 3 runs (30 to 78 atoms): 30 to 462 s each on 16 vCPUs (Intel Xeon).", "r²SCAN+rVV10 single point of a slab in our DFT code, 3 runs (30 to 78 atoms): 47 to 302 s each on 16 vCPUs (Intel Xeon)."]}